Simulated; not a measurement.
{"formula": "Fr4OsO6", "space_group": "R-3c", "property": "Bader charges", "method": {"name": "r²SCAN, with Bader's analysis of the density", "program": "our DFT code", "known_error": "In our tests on over 100 crystals, our DFT code's and VASP's mean charges of an element differed by 0.01 e in the median, and by about 0.3 e at most, in perchlorates, where our DFT code's match a calculation with all the electrons."}, "notes": ["A Bader charge is not an oxidation state: in a salt it's usually smaller, and in an alloy it also counts how the atoms share the space.", "Our own script averages the atoms' charges, and gives any maximum of the density on a bond between two like atoms of a non-metal or metalloid to those atoms.", "The values leave out spin–orbit coupling.", "The remaining notes are on the crystal's structure and ground state.", "Nearly all the compounds of Fr from which the hull is built are copies of like elements' compounds, so a missing competing phase is likelier than usual.", "The gap in r²SCAN is typically 20 to 30% too narrow, by our tests.", "With spin–orbit coupling a gap in r²SCAN is usually too narrow, so it needn't be nearer the real one than the gap without."], "structure": {"cell": {"a": 11.198, "c": 14.56}, "sites": [["Fr", "6a", 0, 0, 0.25], ["Fr", "18e", 0.3621, 0, 0.25], ["Os", "6b", 0, 0, 0], ["O", "36f", 0.0106, 0.1408, 0.4261]], "relaxed_in": "r²SCAN", "starting_structure": "a guess, made by putting other elements into another crystal's structure, with its cell estimated from like compounds, by learned potentials and a fit to DFT's volumes"}, "values": {"mean_charges_e": {"Fr": 0.89, "Os": 2.9, "O": -1.08}, "mean_basin_volumes_Å3": {"Fr": 40.0, "Os": 8.8, "O": 15.7}}, "ground_state": {"method": "r²SCAN", "program": "our DFT code", "energy_above_hull_meV_per_atom": 0, "magnetic_order": "none"}, "run_times": {"this_property": ["Our DFT code, r²SCAN single point with Bader charges (22 atoms, 108 k-points): 32 s on 16 vCPUs (Intel Xeon)."]}}